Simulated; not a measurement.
{"material": "amorphous Si₆₉Y₃₁ oxynitride with 18% N", "family": "silicate, aluminate and oxynitride glasses", "design": {"Al": 0, "Mg": 0, "Sr": 0, "La": 0, "Y": 31, "Sc": 0, "Ta": 0, "Ti": 0, "nitrogen": 18}, "nominal_atomic_percent": {"Si": 25.62, "Y": 11.51, "O": 51.55, "N": 11.31}, "method": "One small cell of this glass, which a learned potential quenched from the melt. r²SCAN in the DFT code relaxed the atoms without spin, in a cell whose volume the potential had set, and HSE06 was run on the result. A gap lies between a cell's highest filled and lowest empty levels at Γ, so tail and defect states count. The formation energy is from the elements' crystals and O₂ and N₂ molecules, with no correction. The quench is many orders of magnitude faster than any real melt's, and the glass has no hydrogen or pores, so a deposited film may be denser or lighter. This composition may crystallise, unmix or lose nitrogen when it is really melted.", "check_against_measurements": "None of these values has been checked against measurements.", "atoms_in_the_cell": {"N": 9, "O": 40, "Si": 20, "Y": 9}, "shows_crystalline_order": false, "formation_energy_ev_per_atom": -2.81, "r2scan_gap_ev": 4.026, "hse06_gap_ev": 4.996, "relaxation": {"converged": true, "steps": 7, "energy_change_ev": -0.106, "largest_force_left_ev_per_angstrom": 0.041}, "structure_from_the_learned_potential": {"cubic_cell_side_angstrom": 10.164, "positions_angstrom": {"N": [[7.225, 2.84, 1.967], [8.356, 2.879, 6.18], [9.799, 0.064, 5.902], [0.049, 9.603, 3.16], [9.973, 4.475, 7.898], [1.239, 7.972, 5.259], [5.984, 2.79, 4.804], [9.543, 7.149, 7.306], [8.125, 1.167, 3.92]], "O": [[9.985, 6.366, 9.859], [7.647, 9.792, 1.837], [0.922, 7.992, 1.214], [10.159, 1.839, 8.066], [0.382, 2.177, 4.798], [6.288, 8.523, 6.879], [1.832, 5.964, 7.027], [6.39, 7.715, 3.124], [9.21, 8.988, 9.64], [9.396, 4.151, 3.005], [1.834, 0.448, 1.46], [6.708, 5.414, 2.142], [3.639, 1.586, 0.052], [6.901, 5.288, 5.272], [7.651, 5.68, 8.672], [7.187, 0.687, 7.235], [4.667, 3.917, 2.205], [4.81, 0.428, 5.861], [8.749, 7.975, 4.699], [5.964, 8.047, 0.555], [4.907, 0.158, 8.381], [8.466, 7.413, 1.529], [7.863, 3.046, 8.812], [6.042, 4.149, 7.307], [3.588, 8.969, 10.069], [2.638, 8.652, 3.114], [5.346, 1.102, 3.242], [9.5, 1.565, 1.654], [1.9, 3.479, 2.004], [3.747, 6.549, 0.91], [4.677, 6.93, 8.61], [2.285, 6.047, 3.304], [3.953, 7.085, 4.893], [5.882, 4.187, 10.043], [2.092, 4.183, 9.205], [2.022, 3.418, 6.574], [3.203, 1.972, 4.521], [9.776, 3.715, 0.48], [2.234, 0.5, 8.43], [0.031, 5.585, 5.067]], "Si": [[9.265, 5.931, 8.404], [9.645, 7.807, 0.433], [1.536, 4.473, 7.696], [6.758, 2.024, 3.41], [0.546, 6.662, 6.191], [3.593, 0.252, 9.294], [4.747, 1.606, 4.772], [6.824, 4.26, 8.763], [9.103, 3.014, 7.744], [7.034, 8.277, 1.767], [4.498, 7.602, 10.047], [10.014, 8.952, 4.756], [9.111, 1.553, 5.27], [1.418, 9.254, 2.188], [6.125, 4.059, 1.493], [2.485, 7.427, 4.227], [8.889, 0.367, 2.606], [5.807, 10.078, 7.085], [6.881, 3.756, 5.881], [8.977, 3.175, 1.761]], "Y": [[8.57, 9.193, 7.574], [5.336, 6.619, 6.647], [1.7, 1.253, 6.432], [1.108, 2.045, 10.076], [4.748, 6.231, 2.853], [1.26, 4.007, 4.153], [1.734, 5.355, 0.902], [8.288, 6.108, 3.718], [3.46, 1.99, 2.133]]}}, "structure_relaxed_by_dft": {"cubic_cell_side_angstrom": 10.164, "positions_angstrom": {"N": [[7.229, 2.855, 1.969], [8.358, 2.896, 6.165], [9.778, 0.06, 5.911], [0.043, 9.587, 3.166], [9.951, 4.485, 7.87], [1.21, 7.959, 5.262], [5.981, 2.762, 4.806], [9.514, 7.166, 7.326], [8.112, 1.163, 3.916]], "O": [[9.991, 6.358, 9.871], [7.652, 9.795, 1.833], [0.952, 7.953, 1.249], [10.147, 1.836, 8.057], [0.36, 2.174, 4.8], [6.325, 8.539, 6.904], [1.806, 5.961, 7.026], [6.368, 7.735, 3.11], [9.279, 9.004, 9.696], [9.393, 4.161, 2.982], [1.842, 0.423, 1.455], [6.699, 5.431, 2.125], [3.669, 1.59, 0.053], [6.863, 5.275, 5.269], [7.634, 5.67, 8.686], [7.206, 0.704, 7.201], [4.673, 3.91, 2.203], [4.823, 0.388, 5.845], [8.708, 7.985, 4.693], [6.006, 8.064, 0.525], [4.926, 0.174, 8.364], [8.487, 7.423, 1.555], [7.858, 3.032, 8.802], [6.033, 4.134, 7.312], [3.614, 8.987, 10.054], [2.64, 8.645, 3.139], [5.348, 1.101, 3.216], [9.522, 1.568, 1.679], [1.9, 3.471, 1.957], [3.787, 6.582, 0.921], [4.674, 6.944, 8.608], [2.294, 6.029, 3.345], [3.95, 7.091, 4.931], [5.874, 4.189, 10.049], [2.079, 4.181, 9.183], [1.998, 3.418, 6.556], [3.202, 1.913, 4.504], [9.766, 3.691, 0.456], [2.251, 0.531, 8.425], [10.151, 5.595, 5.08]], "Si": [[9.248, 5.929, 8.412], [9.674, 7.794, 0.46], [1.51, 4.472, 7.677], [6.753, 2.026, 3.396], [0.509, 6.664, 6.214], [3.609, 0.27, 9.281], [4.754, 1.56, 4.75], [6.816, 4.246, 8.768], [9.094, 3.021, 7.737], [7.046, 8.277, 1.762], [4.529, 7.629, 10.045], [9.983, 8.943, 4.765], [9.087, 1.551, 5.269], [1.425, 9.243, 2.206], [6.122, 4.073, 1.494], [2.481, 7.42, 4.251], [8.892, 0.362, 2.609], [5.838, 10.092, 7.072], [6.866, 3.738, 5.886], [8.984, 3.165, 1.749]], "Y": [[8.593, 9.244, 7.625], [5.38, 6.666, 6.657], [1.686, 1.246, 6.412], [1.099, 2.03, 10.065], [4.759, 6.231, 2.871], [1.2, 4.026, 4.15], [1.784, 5.355, 0.861], [8.284, 6.105, 3.744], [3.461, 1.984, 2.12]]}}, "run_times": ["a learned potential's quench at 7 K/ps in LAMMPS, 4 melts to a run, 4 runs (399 to 401 atoms): 2,816 to 3,770 s each on 4 vCPUs (AMD EPYC, Intel Xeon).", "a learned potential's quench of 6 small cells in LAMMPS (78 atoms): 226 s on 4 vCPUs (AMD EPYC).", "r²SCAN relaxation, 6 runs (78 to 81 atoms): 21 to 67 s each on 16 vCPUs (AMD EPYC, Intel Xeon).", "r²SCAN single point, 6 runs (78 to 81 atoms): 6 to 10 s each on 16 vCPUs (Intel Xeon).", "HSE06 single point, 6 runs (78 to 81 atoms): 12 to 49 s each on 16 vCPUs (AMD EPYC, Intel Xeon)."]}